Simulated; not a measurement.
{"film": "amorphous In–Ga oxide (In:Ga = 1:5)", "defect": "an oxygen vacancy", "series": "Oxygen vacancies in amorphous In–Ga oxide (In:Ga = 1:5), from site to site", "method": "Plane-wave PAW DFT in our DFT code, at the one k-point (¼, ¼, ¼) and at the film's own fixed lattice. r²SCAN found the structures, with the middle of a smooth cutoff at 330 eV in the searches and then at 540 eV. HSE06, DD-PBE0 and HISS are single points at those structures, at 510 eV. DD-PBE0 has 1/ε∞ = 0.298 of exact exchange, by the film's calculated ε∞, and HISS is a double range-separated hybrid. An even number of electrons was relaxed without spin, and then tested for a lower magnetic state in r²SCAN, but in the hybrids only at saddles with a narrow gap. \"HSE06, relaxed\" is no single point, but has each structure converged again in HSE06. At each charge DFT relaxed starting structures about the site, and for a full shell that stayed there a learned potential proposed more. The lowest form at the site was taken, which needn't be the lowest in the cell. Where hops were searched, it then settled, step by step, into any lower minimum that it reaches with its electrons kept, either over less than 0.2 eV or, if that minimum is no hop away, by a way no higher than its lowest hop. Values are for the settled form unless they say otherwise. A vacancy lies at that O site of the perfect film which is left over when all O are matched to those by the least movement, so it can move while trapped electrons stay on some of the same metals. An ionised one often settles at another site, and its main level then includes that move. Annealing, which wasn't done, would let an ionised one find lower sites and the glass close up further about it, and so raise its levels. A hop moves an O or H by over 1.5 Å to another site, or changes what an H is bonded to. It keeps any trapped electrons at every minimum and saddle on its way, and in r²SCAN has a barrier back of at least 0.15 eV. Its barrier is r²SCAN's highest saddle over the start, with no zero-point energy or correction for images. Where it has several, those within 0.1 eV of that one were tested too, and some lower ones, as where its prefactor is large. Its rate adds the waiting time over any of them that lengthens the wait by a quarter or more in some method. An untested one may still be the slowest. A rate is along that one way, and counts no time in any minimum but the start. A hop's end may fall further. A single hop may be undone, so these aren't the activation energies of diffusion. Climbing-image nudged elastic bands (NEBs) ran towards the likeliest neighbouring minima. A saddle was sought at each hump, and any that converged was relaxed down both sides, until saddles, or NEBs with no hump, joined the two ends, or a few rounds had run. The lowest hops found are given, with each sort of end in turn. Rates are from harmonic transition-state theory with quantum modes and no thermal expansion, times Skodje and Truhlar's tunnelling factor for a parabolic barrier. A prefactor is one saddle's rate divided by exp(−barrier/kT), so it includes the zero-point energy, which the barrier leaves out. Every method's rate has r²SCAN's prefactor, in which any other mode within 15 cm⁻¹ of zero counts as 15. The modes are the whole cell's, at the lower cutoff. Structures and charges are r²SCAN's. In, Ga and Zn count as bonded to O within 2.65, 2.35 and 2.5 Å, and to H within 2.45, 2.2 and 2.25. A bond to O is broken or made if it passes that by 0.15 Å on both sides. Coordinates are in Å from the O, the vacant site, the H or the middle of two H.", "film's_making": "The film is modelled by 8 cubic, periodic and stoichiometric cells of 180 atoms, with no surface and no hydrogen of their own. A learned potential cooled each from a melt, at 10 K/ps from 1,900 to 700 K, at no pressure. r²SCAN relaxed the cells to zero pressure, though a cube keeps a shear stress of about 1 GPa, and aged them: it put a vacancy (neutral, and +2) or a proton at each O, or a hydride beside each metal atom, relaxed, undid that and relaxed again, and kept any form that was over 0.04 eV lower with no O–O or metal–metal bond. A wider search can still find lower ones. A sputtered or ALD film isn't made so, and its structure may differ.", "known_errors": "At 34 sites r²SCAN's search was repeated with twice the effort and another seed. Of their 50 lowest barriers, 37 stayed within 0.05 eV. The rest moved by a median of 24%, and three several-fold, mostly as the defect began in another form. At the full cutoff and with opposite finite differences, 12 hops' r²SCAN prefactors moved by 0.08 of a decade (root mean square; 20%), but the harmonic approximation itself wasn't tested. Converged again in cells eight times as large, in r²SCAN at the lower cutoff, 61 barriers moved by 0.10 eV (root mean square; 12% of their mean), and most where the defect rearranges the film widely. Nine more had saddles whose filled level lay over r²SCAN's conduction edge or within 0.3 eV of it, and at least four of those ionised. Even with their electrons kept at the defect, the nine fell by 25% on average (17% in HSE06 at those structures), and two by over 75%. At the same structures, 31 r²SCAN barriers differed in VASP by 0.05 eV (root mean square; 6%). Against the RPA at the same structures, 36 barriers of defects with H were on average 12% lower in r²SCAN, and 7 to 8% in HSE06 and DD-PBE0, while HISS's scattered by 12%. For 24 of bare vacancies, the root mean square difference was 5% in HSE06 and DD-PBE0, 10% in r²SCAN and 14% in HISS. ", "lab_check": "We found no measured barrier or rate that is known to be this defect's, so these values are unchecked. Models of films' anneals and transistors' drift that were built on like calculations have missed their tests against measurements.", "cell": {"atoms": "In12 Ga60 O108", "side_Å": 13.13, "film's_density_g/cm³": 5.5}, "site": "cell 6, site 110 (InGa2), an O that was chosen at random, apart from its cell's others", "charges": [{"charge": "+2", "start": {"vacant_O_site_in_the_perfect_film": {"its_metals_(and_how_many_O_each_has)": "Ga at 1.82 Å (4 O), Ga at 1.89 Å (5 O), In at 2.14 Å (6 O)", "Bader_charge_e": -1.31, "electron's_potential_energy_over_the_mean_at_O_eV": 0.19}}, "search": "14 relaxations at neighbouring places, 26 NEBs and 12 saddles", "hops": [{"hop": "the vacancy moves", "saddles_on_the_way": 1, "film's_change": {"furthest_move": "O by 3.04 Å", "move_over_0.5_Å": "17 O, 8 Ga and 4 In", "bonds_broken": "1 In–O and 10 Ga–O", "bonds_made": "4 In–O and 6 Ga–O"}, "saddle": {"its_unstable_mode_moves_most": "O", "moving_O's_metals": "Ga at 1.79 Å (4 O), Ga at 1.85 Å (5 O), Ga at 2.34 Å (5 O)", "atoms_within_3.5_Å_of_the_moving_O_xyz": "O 0.00 0.00 0.00; Ga 0.10 1.71 0.51; Ga 0.87 -1.57 0.45; Ga -1.55 -0.35 1.72; O -0.84 -2.15 1.14; O -1.11 1.48 1.91; O 2.28 -0.69 1.34; O -2.79 -0.20 0.37; O -1.14 2.53 -0.68; O -1.28 -1.77 -1.92; O 1.46 -2.22 -1.25; Ga -2.68 1.40 -0.47; O 1.68 2.53 0.92", "imaginary_wavenumber_cm⁻¹": 128}, "end": {"metals_about_the_emptied_site": "InGa2"}, "end_over_the_start_eV": {"r²SCAN": 1.04, "HSE06": 1.15, "DD-PBE0": 1.21, "HISS": 1.26, "HSE06, relaxed": 1.14}, "barrier_eV": {"r²SCAN": 1.83, "HSE06": 1.94, "DD-PBE0": 2.03, "HISS": 2.15, "HSE06, relaxed": 1.93}, "barrier's_range_across_methods": {"eV": 0.32, "percent_of_their_mean": 16}, "zero-point_change_eV": 0.0, "rates": {"100 °C": {"prefactor_THz": 2.1, "log10_of_the_rate_per_second": {"r²SCAN": -12.4, "HSE06": -13.9, "DD-PBE0": -15.1, "HISS": -16.7, "HSE06, relaxed": -13.8}, "range_in_decades": 4.3}, "250 °C": {"prefactor_THz": 2.2, "log10_of_the_rate_per_second": {"r²SCAN": -5.3, "HSE06": -6.4, "DD-PBE0": -7.2, "HISS": -8.4, "HSE06, relaxed": -6.3}, "range_in_decades": 3.1}, "400 °C": {"prefactor_THz": 2.2, "log10_of_the_rate_per_second": {"r²SCAN": -1.4, "HSE06": -2.2, "DD-PBE0": -2.8, "HISS": -3.7, "HSE06, relaxed": -2.1}, "range_in_decades": 2.4}}}, {"hop": "the vacancy moves", "saddles_on_the_way": 2, "film's_change": {"furthest_move": "O by 2.43 Å", "move_over_0.5_Å": "17 O, 7 Ga and 4 In", "bonds_broken": "2 In–O and 12 Ga–O", "bonds_made": "3 In–O and 7 Ga–O"}, "saddle": {"its_unstable_mode_moves_most": "O", "moving_O's_metals": "Ga at 1.80 Å (5 O), In at 2.00 Å (5 O)", "atoms_within_3.5_Å_of_the_moving_O_xyz": "O 0.00 0.00 0.00; Ga 0.05 -0.19 1.79; In 1.41 0.47 -1.34; Ga -1.06 -1.63 -1.44; O -2.39 -0.71 -0.59; O 1.73 -1.64 1.17; O 0.06 -0.71 -2.66; O -1.15 -1.52 2.24; O -1.51 1.63 -2.15; O 3.00 0.82 0.03; O -0.86 1.24 2.77; O 1.61 0.52 2.66; Ga 2.88 -0.21 1.52; O 0.12 -3.12 -1.03; Ga 1.76 -2.97 -0.13; O 1.03 1.95 -2.69; Ga -3.05 0.69 -1.54", "imaginary_wavenumber_cm⁻¹": 92}, "end": {"metals_about_the_emptied_site": "Ga2"}, "end_over_the_start_eV": {"r²SCAN": -0.26, "HSE06": -0.2, "DD-PBE0": -0.15, "HISS": -0.14, "HSE06, relaxed": -0.24}, "barrier_eV": {"r²SCAN": 2.18, "HSE06": 2.25, "DD-PBE0": 2.32, "HISS": 2.45, "HSE06, relaxed": 2.23}, "barrier's_range_across_methods": {"eV": 0.27, "percent_of_their_mean": 12}, "zero-point_change_eV": -0.01, "other_saddles_that_slow_it": [{"over_r²SCAN's_highest_eV": {"r²SCAN": -0.01, "HSE06": -0.04, "DD-PBE0": -0.06, "HISS": -0.1}, "imaginary_wavenumber_cm⁻¹": 51, "zero-point_change_eV": 0.01, "prefactor_THz": {"100 °C": 8.6, "250 °C": 9.8, "400 °C": 10.0}}], "rates": {"100 °C": {"prefactor_THz": 17.0, "log10_of_the_rate_per_second": {"r²SCAN": -16.6, "HSE06": -17.3, "DD-PBE0": -18.3, "HISS": -19.8, "HSE06, relaxed": -17.0}, "range_in_decades": 3.2}, "250 °C": {"prefactor_THz": 17.0, "log10_of_the_rate_per_second": {"r²SCAN": -8.2, "HSE06": -8.7, "DD-PBE0": -9.3, "HISS": -10.4, "HSE06, relaxed": -8.4}, "range_in_decades": 2.2}, "400 °C": {"prefactor_THz": 18.0, "log10_of_the_rate_per_second": {"r²SCAN": -3.5, "HSE06": -3.9, "DD-PBE0": -4.4, "HISS": -5.2, "HSE06, relaxed": -3.7}, "range_in_decades": 1.7}}, "notes": ["Its rates count the other saddle given too, while the barrier and the prefactor beside them are those of r²SCAN's highest alone. A height over it is from single points at both saddles, as the search left them, with spin tested only at a narrow gap. Relaxed HSE06 takes HSE06's."]}]}, {"charge": "0", "start": {"vacant_O_site_in_the_perfect_film": {"its_metals_(and_how_many_O_each_has)": "Ga at 1.82 Å (4 O), Ga at 1.89 Å (5 O), In at 2.14 Å (6 O)", "Bader_charge_e": -1.31, "electron's_potential_energy_over_the_mean_at_O_eV": 0.19}, "trapped_electrons": {"in_a_bond_whose_level_is_mixed_with_r²SCAN's_highest_valence_state,_or_lies_under_it": "In with 3 O (and gains 0.62 e), Ga with 3 O (and gains 0.58 e)", "closest_of_those_metals": "In–Ga at 2.64 Å, against 3.85 in the perfect film"}}, "search": "15 relaxations at neighbouring places, 21 NEBs and 21 saddles", "ionising": "It can give electrons to the conduction band. In r²SCAN the lowest such way found has its top 1.24 eV over the start. That is only an upper bound, and has no rate, since the band lies well over its true edge at this k-point. That way is lower than any hop that was found at this charge, so in r²SCAN it would probably ionise first.", "hops": [{"hop": "the vacancy moves", "saddles_on_the_way": 1, "film's_change": {"furthest_move": "O by 2.17 Å", "move_over_0.5_Å": "1 O, 1 In and 1 Ga", "bonds_broken": "3 Ga–O", "bonds_made": "2 In–O and 1 Ga–O"}, "saddle": {"its_unstable_mode_moves_most": "O", "moving_O's_metals": "Ga at 1.94 Å (4 O), In at 2.16 Å (6 O), In at 2.23 Å (6 O)", "atoms_within_3.5_Å_of_the_moving_O_xyz": "O 0.00 0.00 0.00; Ga -1.66 -0.92 -0.44; In -0.52 2.08 -0.31; In 1.92 -1.13 0.05; Ga 0.44 0.70 2.42; O 1.97 0.08 -1.64; Ga 0.33 -0.37 -2.52; O -1.23 -2.39 0.60; O -2.72 0.35 0.39; O -1.00 1.89 1.88; O 0.90 -2.51 -1.37; O -2.08 1.60 -1.81; O 1.46 3.03 0.61; O 1.46 -2.79 1.37", "imaginary_wavenumber_cm⁻¹": 351}, "end": {"trapped_electrons": {"of_the_highest_filled_level": "Ga with 3 O has 15% (and gains 0.66 e), Ga with 3 O has 14% (and gains 0.58 e)", "closest_of_those_metals": "Ga–Ga at 2.49 Å, against 3.35 in the perfect film"}, "metals_about_the_emptied_site": "InGa2"}, "end_over_the_start_eV": {"r²SCAN": 0.42, "HSE06": 0.49, "DD-PBE0": 0.51, "HISS": 0.53, "HSE06, relaxed": 0.5}, "barrier_eV": {"r²SCAN": 2.43, "HSE06": 2.68, "DD-PBE0": 2.83, "HISS": 3.06, "HSE06, relaxed": 2.7}, "barrier's_range_across_methods": {"eV": 0.63, "percent_of_their_mean": 23}, "zero-point_change_eV": -0.05, "rates": {"100 °C": {"prefactor_THz": 11.0, "log10_of_the_rate_per_second": {"r²SCAN": -19.9, "HSE06": -23.2, "DD-PBE0": -25.1, "HISS": -28.4, "HSE06, relaxed": -23.4}, "range_in_decades": 8.5}, "250 °C": {"prefactor_THz": 8.5, "log10_of_the_rate_per_second": {"r²SCAN": -10.5, "HSE06": -12.9, "DD-PBE0": -14.3, "HISS": -16.6, "HSE06, relaxed": -13.1}, "range_in_decades": 6.1}, "400 °C": {"prefactor_THz": 7.7, "log10_of_the_rate_per_second": {"r²SCAN": -5.3, "HSE06": -7.2, "DD-PBE0": -8.3, "HISS": -10.1, "HSE06, relaxed": -7.3}, "range_in_decades": 4.7}}, "notes": ["At the saddle, in HSE06, DD-PBE0 and HISS, two electrons are unpaired, though the structure was found without spin."]}]}], "note_on_the_runs": "A run of rough relaxations has up to four, with the time of all and the steps of the longest.", "run_times": ["rough r²SCAN relaxations of a search, in our DFT code, 8 runs (179 atoms): 336 to 2,741 s each on 4 vCPUs (AMD EPYC, Intel Xeon).", "rough r²SCAN bands, with their saddles and descents, in our DFT code, 47 runs (179 atoms): 269 to 5,591 s each on 4 vCPUs (AMD EPYC, Intel Xeon).", "r²SCAN saddle search and single point, in our DFT code, 3 runs (179 atoms): 325 to 665 s each on 8 vCPUs (AMD EPYC, Intel Xeon).", "single points in HSE06, DD-PBE0, HISS, with the search for lower states, in our DFT code, 6 runs (179 atoms): 39 to 327 s each on one H100.", "HSE06 saddle search and single point, in our DFT code, 3 runs (179 atoms): 31 to 44 s each on one H100.", "r²SCAN relaxation and single point, in our DFT code, 4 runs (179 atoms): 207 to 703 s each on 8 vCPUs (AMD EPYC, Intel Xeon).", "HSE06 relaxation and single point, in our DFT code, 3 runs (179 atoms): 26 to 33 s each on one H100.", "the whole cell's rough r²SCAN force constants, by finite differences, in our DFT code, 6 runs (179 atoms): 187 to 233 s each on one H100.", "single points in r²SCAN, HSE06, DD-PBE0, HISS, with the search for lower states, in our DFT code, 2 runs (179 atoms): 42 to 65 s each on one H100."]}